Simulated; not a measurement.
{"subject": "Diffusion of N along the coincidence interface of Rh(111) with O-terminated α-quartz SiO2(0001)", "series": ["Solutes and the host's own atoms diffusing along the coincidence interface of Rh(111) with O-terminated α-quartz SiO2(0001), in which the moving element changes", "Diffusion of N along interfaces of Rh (fcc), in which the liner or cap changes"], "method": "Plane-wave PAW r²SCAN, at a cutoff of 540 eV, with no spin–orbit coupling, zero-point energy, tunnelling or entropy. The periodic cell has 160 sites and one defect, 9.7 Å from its images. Its size is fixed, as are the atoms at its second interface, 14.8 Å away through the Rh and 11.1 Å on the other side. The perfect crystal's cell has 108 sites, and meshes that are about as dense. A learned potential proposed the defect's forms and the hops between them, some of several atoms at once, from 4.5 Å into the Rh, where heights are negative, to 1.0 Å beyond the interface. The guest wasn't tried on the sites of the SiO2 or inside that, where it may lie lower. An optimiser of ours then relaxed on r²SCAN's forces the forms that might be lowest, and the forms and saddles of the lowest routes, aiming at 0.03 eV/Å, on 6 k-points and with a Gaussian smearing of 0.25 eV. Those runs had no spin. Hops in which atoms pass from site to site in a ring round the cell were left out. Each relaxed hop was traced from end to end, in steps that move no atom by more than about 1 Å, so a short one may have no points but its ends and its top. No frequencies were calculated. Each energy is a single point on 28 k-points, with a search for lower electronic states, extrapolated from a smearing of 0.15 eV. There the program solves a few k-points and interpolates to the rest, and the search's trials take a coarser mesh. The other methods are such single points on r²SCAN's deciding structures, on 28 k-points, scaled to their own volume of Rh: PBEsol (510 eV, lengths × 0.9943) and RPBE (510 eV, lengths × 1.0142). Lengths, charges and moments are r²SCAN's. A route is a chain of hops that carries N on without end, at least partly along the named direction, and its migration barrier is its highest point over that defect's lowest form. Each activation energy counts from the lowest state in its own cell, so where the interface binds the mover it can have a higher one than the crystal and still carry more. An activation energy adds the cost of forming that defect from the lowest state of N in the same cell, with the host's atoms taken from or given to the perfect crystal. N was made to travel only as an interstitial.", "known_errors": "In random cases without a gap, a second search, twice as hard and on another potential, changed the easiest direction's value by 0.03 eV on average (2% of the mean value), and by over 0.1 eV in 4 of 32, and the other direction's by 0.02 eV on average (1% of the mean value), and by over 0.1 eV in 3 of 32. In tests, mostly of metals' grain boundaries, a new search in a cell of about twice the area changed the easiest direction's value by 0.15 eV on average (8% of the mean value), and by over 0.1 eV in 7 of 12, and the other direction's by 0.13 eV on average (6% of the mean value), and by over 0.1 eV in 3 of 11. One ordered boundary or interface at 0 K isn't a real one, which is more disordered and has many routes.", "lab_check": "This sort missed its lab check, of activation energies along wires' interfaces. Differences between liners or caps were off by 0.39 eV, or 128% of their measured size. Real liners and caps are often amorphous, and ours are crystals.", "clean_interface": {"method": "r²SCAN", "surface_cells_of_wire_and_partner": [13, 4], "angle_between_their_shortest_lattice_vectors_deg": 13.9, "wire_strain_percent": 0, "partner_principal_strains_percent": [-1.5, -1.5], "wire_thickness_A": 14.8, "partner_thickness_A": 11.1, "wire_atoms_in_a_full_layer": 13, "wire_atoms_added_at_the_interface": 1, "wires_outer_layers": [{"atoms": 1, "spacing_from_the_partners_first_layer_A": -0.61}, {"atoms": 13, "spacing_from_the_partners_first_layer_A": 1.71}], "pairs_across_the_interface": {"Rh-O": {"shortest_A": 1.97, "within_2.5_A": {"pairs_per_nm2": 20.9, "mean_A": 2.13}}, "Rh-Si": {"shortest_A": 2.73, "within_3.04_A": {"pairs_per_nm2": 3.7, "mean_A": 2.9}}}, "work_of_parting_one_layer_within_the_wire_J_m2": 4.72, "found_by": "learned potentials' searches over translations and the number of the wire's atoms, with the lowest forms relaxed in r²SCAN. The orientation and termination were chosen, and the interface was kept sharp."}, "doubts": ["Some of these results are doubtful; see the notes after them."], "in_the_perfect_crystal": [{"defect": "N on a site", "searched": {"PET-MAD": {"starts": 5, "forms": 2}, "r²SCAN": {"forms": 2}}, "forms": [{"form": "A", "N": {"neighbours_A": {"Rh": [1.96, 1.97, 1.97, 1.97, 1.97]}, "next_atom_beyond_those_A": 3.33, "Voronoi_volume_A3": 10.8, "from_the_nearest_Rh_site_A": 1.89, "Bader_charge_e": -0.85}, "over_the_lowest_form_eV": {"r²SCAN": 0.0}}], "lowest_form_over_the_lowest_state_of_N_here_eV": {"r²SCAN": 0.94, "PBEsol": 1.16, "RPBE": 0.86}}, {"defect": "N as an interstitial", "searched": {"PET-MAD": {"starts": 23, "forms": 2, "paths": 8}, "r²SCAN": {"forms": 2, "paths": 1}}, "forms": [{"form": "A", "N": {"neighbours_A": {"Rh": [2.0, 2.0, 2.0, 2.0, 2.0, 2.0]}, "next_atom_beyond_those_A": 3.35, "Voronoi_volume_A3": 8.0, "Bader_charge_e": -0.91}, "over_the_lowest_form_eV": {"r²SCAN": 0.0}}, {"form": "B", "N": {"neighbours_A": {"Rh": [1.86, 1.86, 1.86, 1.86]}, "next_atom_beyond_those_A": 3.18, "Voronoi_volume_A3": 9.7, "Bader_charge_e": -0.8}, "over_the_lowest_form_eV": {"r²SCAN": 0.11}}], "lowest_form_over_the_lowest_state_of_N_here_eV": {"r²SCAN": 0.0, "PBEsol": 0.0, "RPBE": 0.0}, "main_hops": [{"hop": 1, "between_forms": ["A", "B"], "atoms_that_move_A": [["N", 1.64]], "N_at_the_top": {"neighbours_A": {"Rh": [1.82, 1.82, 1.82]}, "next_atom_beyond_those_A": 2.45, "Voronoi_volume_A3": 9.1, "Bader_charge_e": -0.81}, "top_over_its_two_ends_eV": {"r²SCAN": [1.24, 1.13]}, "top_over_the_lowest_form_eV": {"r²SCAN": 1.24}}], "lowest_route_in_any_direction": {"hops_in_a_repeat": 2, "repeat_A": 2.69, "highest_hop": 1, "migration_barrier_eV": {"r²SCAN": 1.24, "PBEsol": 1.4, "RPBE": 1.13}}}], "at_the_interface": [{"defect": "N on a site", "searched": {"PET-MAD": {"starts": 42, "forms": 28}, "r²SCAN": {"forms": 4}}, "forms": [{"form": "A", "N": {"height_A": -1.89, "neighbours_A": {"Rh": [1.93, 1.93, 1.97, 1.98, 2.05]}, "next_atom_beyond_those_A": 3.29, "Voronoi_volume_A3": 10.8, "from_the_nearest_Rh_site_A": 1.75, "Bader_charge_e": -0.84}, "over_the_lowest_form_eV": {"r²SCAN": 0.0}}], "lowest_form_over_the_lowest_state_of_N_here_eV": {"r²SCAN": 0.53, "RPBE": 0.21}}, {"defect": "N as an interstitial", "searched": {"PET-MAD": {"starts": 224, "forms": 178, "paths": 638}, "r²SCAN": {"forms": 37, "paths": 33, "further_tops_looked_at": 20}}, "forms": [{"form": "A", "N": {"height_A": -1.11, "neighbours_A": {"Rh": [1.86, 1.9, 1.91, 1.98]}, "next_atom_beyond_those_A": 2.87, "Voronoi_volume_A3": 10.4, "Bader_charge_e": -0.8}, "atoms_between_sites": ["N", "O", "Rh"], "host_atoms_well_off_their_sites": 2, "over_the_lowest_form_eV": {"r²SCAN": 0.0}}, {"form": "B", "N": {"height_A": -1.29, "neighbours_A": {"Rh": [1.89, 1.9, 1.9, 1.94]}, "next_atom_beyond_those_A": 2.53, "Voronoi_volume_A3": 9.9, "Bader_charge_e": -0.8}, "atoms_between_sites": ["N", "Rh"], "host_atoms_well_off_their_sites": 1, "over_the_lowest_form_eV": {"r²SCAN": 0.04}}, {"form": "C", "N": {"height_A": -1.42, "neighbours_A": {"Rh": [1.83, 1.86, 1.87, 1.87]}, "next_atom_beyond_those_A": 3.09, "Voronoi_volume_A3": 9.8, "Bader_charge_e": -0.82}, "over_the_lowest_form_eV": {"r²SCAN": 0.25}}, {"form": "D", "N": {"height_A": -2.12, "neighbours_A": {"Rh": [1.85, 1.91, 1.91, 1.92]}, "next_atom_beyond_those_A": 2.9, "Voronoi_volume_A3": 9.6, "Bader_charge_e": -0.78}, "over_the_lowest_form_eV": {"r²SCAN": 0.36}}, {"form": "E", "N": {"height_A": -1.6, "neighbours_A": {"Rh": [1.86, 2.01, 2.01, 2.03, 2.04]}, "next_atom_beyond_those_A": 2.7, "Voronoi_volume_A3": 9.2, "Bader_charge_e": -0.84}, "atoms_between_sites": ["N", "Rh"], "host_atoms_well_off_their_sites": 1, "over_the_lowest_form_eV": {"r²SCAN": 0.74}}, {"form": "F", "N": {"height_A": -1.56, "neighbours_A": {"Rh": [1.86, 2.02, 2.05, 2.07, 2.08]}, "next_atom_beyond_those_A": 2.76, "Voronoi_volume_A3": 9.5, "Bader_charge_e": -0.83}, "atoms_between_sites": ["N", "O", "O", "O", "Rh"], "host_atoms_well_off_their_sites": 3, "over_the_lowest_form_eV": {"r²SCAN": 0.75}}, {"form": "G", "N": {"height_A": -1.55, "neighbours_A": {"Rh": [1.87, 2.03, 2.04, 2.08, 2.09]}, "next_atom_beyond_those_A": 2.75, "Voronoi_volume_A3": 9.5, "Bader_charge_e": -0.83}, "atoms_between_sites": ["N", "Rh"], "host_atoms_well_off_their_sites": 1, "over_the_lowest_form_eV": {"r²SCAN": 0.8}}, {"form": "H", "N": {"height_A": -1.46, "neighbours_A": {"Rh": [1.84, 2.02, 2.05, 2.06, 2.1]}, "next_atom_beyond_those_A": 2.79, "Voronoi_volume_A3": 9.5, "Bader_charge_e": -0.82}, "atoms_between_sites": ["N", "Rh"], "host_atoms_well_off_their_sites": 1, "over_the_lowest_form_eV": {"r²SCAN": 0.82}}, {"form": "I", "N": {"height_A": -1.39, "neighbours_A": {"Rh": [1.85, 2.04, 2.05, 2.1, 2.11]}, "next_atom_beyond_those_A": 2.81, "Voronoi_volume_A3": 9.7, "Bader_charge_e": -0.82}, "atoms_between_sites": ["N", "O", "Rh"], "host_atoms_well_off_their_sites": 2, "over_the_lowest_form_eV": {"r²SCAN": 0.83}}], "lowest_form_over_the_lowest_state_of_N_here_eV": {"r²SCAN": 0.0, "RPBE": 0.0}, "main_hops": [{"hop": 1, "between_forms": ["A", "E"], "atoms_that_move_A": [["N", 1.26]], "N_at_the_top": {"height_A": -1.57, "neighbours_A": {"Rh": [1.85, 1.92, 1.93, 2.16]}, "next_atom_beyond_those_A": 2.51, "Voronoi_volume_A3": 9.8, "Bader_charge_e": -0.83}, "top_over_its_two_ends_eV": {"r²SCAN": [1.0, 0.26]}, "top_over_the_lowest_form_eV": {"r²SCAN": 1.0}}, {"hop": 2, "between_forms": ["I", "G"], "atoms_that_move_A": [["N", 1.15], ["Rh", 1.01], ["Rh", 0.89]], "N_at_the_top": {"height_A": -1.71, "neighbours_A": {"Rh": [1.85, 1.99, 2.0, 2.01, 2.04]}, "next_atom_beyond_those_A": 2.5, "Voronoi_volume_A3": 8.6, "Bader_charge_e": -0.85}, "top_over_its_two_ends_eV": {"r²SCAN": [0.19, 0.23]}, "top_over_the_lowest_form_eV": {"r²SCAN": 1.03}}, {"hop": 3, "between_forms": ["F", "D"], "atoms_that_move_A": [["N", 1.12]], "N_at_the_top": {"height_A": -1.81, "neighbours_A": {"Rh": [1.85, 1.92, 1.93]}, "next_atom_beyond_those_A": 2.32, "Voronoi_volume_A3": 9.7, "Bader_charge_e": -0.81}, "top_over_its_two_ends_eV": {"r²SCAN": [0.28, 0.67]}, "top_over_the_lowest_form_eV": {"r²SCAN": 1.03}}, {"hop": 4, "between_forms": ["C", "H"], "atoms_that_move_A": [["N", 1.27]], "N_at_the_top": {"height_A": -1.09, "neighbours_A": {"Rh": [1.82, 1.88, 2.01, 2.33, 2.4]}, "next_atom_beyond_those_A": 2.82, "Voronoi_volume_A3": 10.9, "Bader_charge_e": -0.8}, "top_over_its_two_ends_eV": {"r²SCAN": [0.83, 0.26]}, "top_over_the_lowest_form_eV": {"r²SCAN": 1.08}}], "lowest_route_along_[-101]": {"hops_in_a_repeat": 19, "repeat_A": {"[-101]": 2.69, "[1-21]": 9.31}, "highest_hop": 4, "migration_barrier_eV": {"r²SCAN": 1.08, "RPBE": 1.04}}, "lowest_route_along_[1-21]": {"hops_in_a_repeat": 19, "repeat_A": {"[-101]": 2.69, "[1-21]": 9.31}, "highest_hop": 4, "migration_barrier_eV": {"r²SCAN": 1.08, "RPBE": 1.04}}}], "result": {"in the perfect crystal": {"carried_in_r²SCAN_by": "N as an interstitial", "activation_energy_eV": {"r²SCAN": 1.24, "PBEsol": 1.4, "RPBE": 1.13}}, "along [-101]": {"carried_in_r²SCAN_by": "N as an interstitial", "activation_energy_eV": {"r²SCAN": 1.08, "RPBE": 1.04}}, "along [1-21]": {"carried_in_r²SCAN_by": "N as an interstitial", "activation_energy_eV": {"r²SCAN": 1.08, "RPBE": 1.04}}, "segregation_energy_eV_negative_if_bound": {"r²SCAN": -1.1, "RPBE": -0.86}, "easiest_top_over_the_lowest_state_in_the_perfect_crystal_eV": {"r²SCAN": -0.02, "RPBE": 0.18}, "easiest_direction_less_the_perfect_crystal_eV": {"r²SCAN": -0.15, "RPBE": -0.09}, "agreement": "The methods agree on the sign. In r²SCAN and RPBE the activation energy is lower along the interface. They span 0.06 eV, or 40% of the largest.", "with_the_segregation_energy_counted": {"about": "That difference plus the segregation energy is the change in the activation energy of the flux of N, while it's dilute and in equilibrium with the perfect crystal. A strongly bound one soon fills its sites, and then gains less.", "easiest_direction_less_the_perfect_crystal_eV": {"r²SCAN": -1.26, "RPBE": -0.95}, "agreement": "The methods agree on the sign. In r²SCAN and RPBE that flux has a lower activation energy along the interface. They span 0.31 eV, or 25% of the largest."}, "log10_rates": {"about": "The common logarithm of (kT/h) exp(−E/kT), per second, with that activation energy as E. The prefactor is assumed, and entropies and correlation are left out, so it may be off by a few powers of ten.", "at_100_C": {"easiest direction": {"r²SCAN": -1.7, "RPBE": -1.2, "spread": 0.5}, "perfect crystal": {"r²SCAN": -3.9, "PBEsol": -6.0, "RPBE": -2.4, "spread": 3.6}}, "at_400_C": {"easiest direction": {"r²SCAN": 5.1, "RPBE": 5.4, "spread": 0.3}, "perfect crystal": {"r²SCAN": 3.9, "PBEsol": 2.7, "RPBE": 4.7, "spread": 2.0}}}}, "structures": {"of": "N as an interstitial, at the interface, relaxed in r²SCAN", "cell_A": [[9.4058, 2.3273, 0.0], [-6.7184, 6.982, 0.0], [1.2485, 0.1723, 25.9086]], "interface_at_z_A": 12.95, "symbols": "Rh Rh Rh Rh Rh Rh Rh Rh Rh Rh Rh Rh Rh Si Si Si Si O O O O O O O O Rh Rh Rh Rh Rh Rh Rh Rh Rh Rh Rh Rh Rh Rh Rh Rh Rh Rh Rh Rh Rh Rh Rh Rh Rh Rh Rh Rh Rh Rh Rh Rh Rh Rh Rh Rh Rh Rh Rh Rh Rh Rh Rh Rh Rh Rh Rh Rh Rh Rh Rh Rh Rh Rh Rh Rh Rh Rh Rh Rh Rh Rh Rh Rh Rh Rh Rh Rh Rh Rh Rh Rh Rh Rh Rh Rh Rh Rh O O O O O O O O Si Si Si Si O O O O O O O O Si Si Si Si O O O O O O O O Si Si Si Si O O O O O O O O Si Si Si Si O O O O O O O O Rh N", "lowest_form_A": [[-2.98, 6.44, 24.56], [2.43, 1.87, 24.94], [1.06, 4.14, 24.84], [-0.33, 6.39, 24.82], [5.12, 1.81, 24.82], [3.71, 4.15, 24.73], [2.33, 6.46, 24.86], [1.05, 8.77, 24.84], [6.4, 4.16, 24.82], [5.03, 6.44, 24.83], [3.72, 8.83, 24.82], [-0.25, 1.8, 24.83], [-1.66, 4.07, 24.86], [6.76, 2.8, 22.11], [3.54, 5.82, 22.06], [2.09, 1.31, 22.21], [-1.37, 5.14, 22.06], [6.55, 1.61, 23.21], [3.37, 4.38, 22.75], [-4.51, 6.91, 23.08], [-1.42, 3.8, 22.94], [-1.53, 6.42, 23.09], [1.36, 2.38, 23.24], [3.61, 6.9, 23.31], [6.4, 4.16, 22.87], [-2.93, 5.54, 1.04], [2.5, 0.88, 1.05], [1.15, 3.22, 1.11], [-0.22, 5.53, 1.03], [-1.55, 7.85, 1.11], [3.82, 3.21, 1.03], [2.47, 5.53, 1.11], [1.15, 7.88, 1.05], [6.52, 3.22, 1.04], [5.13, 5.54, 1.04], [3.83, 7.87, 1.06], [-0.2, 0.87, 1.11], [-1.57, 3.21, 1.1], [-1.58, 4.76, 3.27], [-2.9, 7.09, 3.29], [2.47, 2.43, 3.25], [1.12, 4.76, 3.27], [-0.22, 7.08, 3.25], [5.16, 2.43, 3.27], [3.82, 4.75, 3.25], [2.47, 7.08, 3.29], [7.84, 2.42, 3.25], [6.5, 4.76, 3.26], [-4.25, 4.77, 3.23], [-5.59, 7.08, 3.26], [-0.22, 2.43, 3.27], [-0.22, 4.0, 5.45], [-1.56, 6.32, 5.46], [3.81, 1.67, 5.47], [2.47, 4.0, 5.45], [1.13, 6.33, 5.46], [6.5, 1.67, 5.45], [5.15, 4.0, 5.45], [3.8, 6.32, 5.46], [2.46, 8.65, 5.46], [7.84, 3.99, 5.46], [-2.92, 4.0, 5.44], [-4.26, 6.32, 5.46], [1.12, 1.67, 5.46], [1.1, 3.24, 7.65], [-0.22, 5.57, 7.64], [-1.57, 7.88, 7.67], [3.79, 3.23, 7.65], [2.46, 5.56, 7.69], [1.12, 7.89, 7.66], [6.48, 3.23, 7.65], [5.15, 5.56, 7.61], [3.8, 7.89, 7.66], [-0.24, 0.91, 7.64], [-1.58, 3.24, 7.63], [-2.91, 5.56, 7.67], [2.45, 0.9, 7.66], [2.42, 2.49, 9.8], [1.12, 4.81, 9.86], [-0.23, 7.11, 9.82], [5.13, 2.47, 9.81], [3.77, 4.79, 9.85], [2.46, 7.12, 9.92], [7.78, 2.43, 9.88], [6.46, 4.76, 9.83], [5.13, 7.1, 9.8], [-5.65, 7.12, 9.83], [-0.28, 2.44, 9.81], [-1.57, 4.73, 9.84], [-3.0, 7.09, 9.9], [3.71, 1.78, 12.04], [2.42, 4.15, 12.05], [1.1, 6.43, 12.06], [6.42, 1.71, 12.04], [5.16, 4.05, 11.95], [3.89, 6.49, 12.04], [2.35, 8.7, 12.01], [7.82, 4.03, 12.01], [-2.88, 3.99, 11.93], [-4.75, 6.58, 12.97], [1.06, 1.75, 11.91], [-0.2, 4.03, 12.03], [-1.51, 6.24, 11.98], [5.56, 1.37, 13.99], [1.25, 3.99, 13.77], [9.57, 1.83, 14.02], [5.53, 6.07, 13.69], [0.6, 6.51, 14.14], [3.99, 3.32, 13.58], [-3.47, 6.22, 14.64], [8.09, 4.11, 13.97], [1.35, 5.23, 14.83], [4.62, 2.45, 14.8], [-3.43, 4.62, 14.97], [9.01, 3.13, 14.85], [5.61, 3.28, 15.76], [2.84, 5.7, 15.26], [0.89, 1.61, 15.44], [-1.8, 4.56, 15.34], [0.61, 4.82, 16.22], [3.49, 1.75, 15.71], [5.17, 6.42, 16.25], [8.15, 2.58, 16.11], [6.7, 2.64, 16.78], [3.64, 6.04, 16.63], [2.09, 1.5, 16.5], [-0.89, 4.59, 16.74], [-0.48, 8.13, 17.18], [3.58, 4.73, 17.57], [-4.74, 7.06, 17.27], [-1.1, 3.17, 17.42], [-1.36, 5.78, 17.73], [1.97, 2.63, 17.64], [3.06, 7.3, 17.47], [6.72, 3.54, 18.12], [-0.91, 7.19, 18.42], [2.64, 3.81, 18.49], [3.77, 8.5, 18.3], [7.4, 4.9, 18.63], [-2.13, 7.86, 19.25], [1.43, 4.65, 19.15], [9.3, 2.35, 19.01], [6.26, 5.94, 19.0], [0.34, 6.98, 19.43], [3.57, 3.26, 19.67], [4.74, 7.97, 19.46], [-1.05, 2.3, 19.89], [1.06, 5.78, 20.24], [4.38, 2.06, 20.36], [5.69, 6.89, 20.17], [9.12, 3.27, 20.34], [5.82, 2.58, 20.82], [2.37, 6.29, 21.03], [1.19, 1.25, 20.88], [-2.5, 5.3, 20.92], [0.06, 5.19, 21.34], [3.58, 1.59, 21.68], [4.9, 5.98, 21.22], [8.28, 2.62, 21.55], [-1.41, 6.45, 14.44], [6.1, 9.22, 11.85]], "top_of_the_easiest_route_A": [[-2.98, 6.44, 24.56], [2.43, 1.87, 24.94], [1.06, 4.14, 24.84], [-0.33, 6.39, 24.82], [5.12, 1.81, 24.82], [3.71, 4.15, 24.73], [2.33, 6.46, 24.86], [1.05, 8.77, 24.84], [6.4, 4.16, 24.82], [5.03, 6.44, 24.83], [3.72, 8.83, 24.82], [-0.25, 1.8, 24.83], [-1.66, 4.07, 24.86], [6.76, 2.8, 22.11], [3.54, 5.82, 22.06], [2.09, 1.31, 22.21], [-1.37, 5.14, 22.06], [6.55, 1.61, 23.21], [3.37, 4.38, 22.75], [-4.51, 6.91, 23.08], [-1.42, 3.8, 22.94], [-1.53, 6.42, 23.09], [1.36, 2.38, 23.24], [3.61, 6.9, 23.31], [6.4, 4.16, 22.87], [-2.93, 5.52, 1.05], [2.5, 0.87, 1.04], [1.15, 3.21, 1.11], [-0.23, 5.52, 1.03], [-1.55, 7.83, 1.12], [3.82, 3.2, 1.03], [2.47, 5.52, 1.11], [1.15, 7.86, 1.04], [6.51, 3.21, 1.03], [5.13, 5.53, 1.04], [3.84, 7.85, 1.06], [-0.2, 0.85, 1.1], [-1.57, 3.2, 1.1], [-1.58, 4.72, 3.27], [-2.9, 7.06, 3.28], [2.47, 2.4, 3.25], [1.12, 4.74, 3.26], [-0.22, 7.05, 3.25], [5.16, 2.4, 3.27], [3.81, 4.73, 3.25], [2.46, 7.05, 3.29], [7.84, 2.4, 3.24], [6.5, 4.72, 3.26], [-4.26, 4.74, 3.24], [-5.6, 7.05, 3.25], [-0.22, 2.4, 3.26], [-0.23, 3.96, 5.45], [-1.58, 6.27, 5.46], [3.8, 1.63, 5.47], [2.45, 3.95, 5.45], [1.12, 6.29, 5.46], [6.49, 1.63, 5.45], [5.14, 3.95, 5.44], [3.8, 6.28, 5.46], [2.46, 8.61, 5.46], [7.83, 3.95, 5.45], [-2.92, 3.94, 5.45], [-4.26, 6.28, 5.45], [1.12, 1.63, 5.46], [1.1, 3.18, 7.66], [-0.21, 5.51, 7.64], [-1.57, 7.82, 7.64], [3.78, 3.17, 7.64], [2.45, 5.51, 7.7], [1.12, 7.84, 7.67], [6.48, 3.18, 7.64], [5.13, 5.51, 7.63], [3.79, 7.83, 7.67], [-0.24, 0.85, 7.65], [-1.58, 3.17, 7.65], [-2.91, 5.5, 7.63], [2.44, 0.84, 7.64], [2.42, 2.38, 9.88], [1.11, 4.73, 9.86], [-0.24, 7.05, 9.81], [5.12, 2.39, 9.77], [3.76, 4.7, 9.82], [2.52, 7.04, 9.99], [7.78, 2.41, 9.87], [6.45, 4.7, 9.84], [5.16, 7.04, 9.79], [-5.6, 7.06, 9.8], [-0.26, 2.39, 9.86], [-1.58, 4.69, 9.84], [-2.93, 7.04, 9.78], [3.76, 1.57, 11.92], [2.3, 3.9, 12.04], [1.04, 6.37, 12.09], [6.41, 1.69, 11.98], [5.08, 3.92, 11.91], [3.75, 5.76, 13.02], [2.37, 8.72, 12.06], [7.77, 4.03, 12.04], [-2.94, 3.96, 11.94], [-4.27, 6.23, 12.0], [1.09, 1.56, 12.04], [-0.26, 4.0, 12.04], [-1.63, 6.25, 11.91], [4.99, 1.45, 13.72], [1.13, 4.09, 13.83], [9.86, 2.59, 13.73], [5.7, 6.0, 13.78], [0.39, 6.64, 14.15], [4.04, 3.8, 13.86], [-3.69, 6.26, 14.37], [7.91, 4.33, 14.01], [1.16, 5.38, 14.83], [4.44, 2.59, 14.82], [-3.52, 4.76, 14.96], [8.97, 3.43, 14.82], [5.64, 3.07, 15.75], [2.66, 5.94, 15.24], [0.67, 1.92, 15.67], [-1.93, 4.79, 15.45], [0.51, 4.99, 16.27], [3.3, 1.88, 15.71], [5.02, 6.54, 16.2], [8.2, 2.47, 15.89], [6.81, 2.53, 16.71], [3.52, 6.11, 16.62], [1.95, 1.61, 16.58], [-0.98, 4.72, 16.82], [-0.31, 8.04, 17.22], [3.48, 4.72, 17.42], [-4.85, 7.09, 17.19], [-1.15, 3.26, 17.43], [-1.44, 5.84, 17.88], [1.95, 2.61, 17.83], [2.99, 7.3, 17.57], [6.83, 3.5, 18.0], [-0.92, 7.26, 18.5], [2.61, 3.89, 18.52], [3.76, 8.53, 18.3], [7.39, 4.88, 18.59], [-2.16, 8.03, 19.18], [1.42, 4.78, 19.13], [9.3, 2.36, 19.04], [6.18, 5.86, 18.99], [0.26, 7.06, 19.58], [3.6, 3.44, 19.7], [4.8, 8.0, 19.41], [-1.08, 2.3, 19.87], [1.04, 5.84, 20.29], [4.36, 2.18, 20.35], [5.7, 6.88, 20.14], [9.11, 3.29, 20.35], [5.82, 2.64, 20.81], [2.36, 6.33, 21.06], [1.18, 1.28, 20.88], [-2.47, 5.27, 20.88], [0.08, 5.16, 21.37], [3.57, 1.63, 21.64], [4.89, 6.02, 21.22], [8.28, 2.63, 21.56], [-1.66, 6.57, 14.37], [3.25, 7.07, 11.87]]}, "notes_on_the_results": {"doubts": ["For N as an interstitial, at the interface: its lowest form also has O and Rh of the clean cell over 0.7 Å from any site, as when the guest pushes an atom aside or takes its place, or the other material flexes.", "In PBEsol, no value that counts from the lowest state at the interface is given. Another form or spin state lies over 0.05 eV below r²SCAN's lowest there, in that method."]}, "run_times": ["search for forms and paths on the learned potential PET-MAD, 33 runs (108 to 161 atoms): 1 to 2,083 s each on 8 vCPUs (AMD EPYC, AMD EPYC 9755, Intel Xeon).", "search for forms and paths on the learned potential PET-MAD, 4 runs (108 to 161 atoms): 30 to 6,792 s each on 16 vCPUs (AMD EPYC, AMD EPYC 9755, Intel Xeon, Intel Xeon Platinum 8488C).", "r²SCAN relaxations of forms, paths and saddles in the DFT code, 79 runs (160 to 161 atoms): 113 to 8,656 s each on 16 vCPUs (AMD EPYC, Intel Xeon).", "r²SCAN single point, with a search for lower electronic states, in the DFT code, 19 runs (108 to 161 atoms): 40 to 86 s each on one H100.", "PBEsol stresses of the perfect crystal, for its lattice, in the DFT code (1 atoms): 6 s on 16 vCPUs (AMD EPYC).", "PBEsol single point, with a search for lower electronic states, in the DFT code, 10 runs (108 to 161 atoms): 22 to 34 s each on one H100.", "RPBE stresses of the perfect crystal, for its lattice, in the DFT code (1 atoms): 5 s on 16 vCPUs (AMD EPYC).", "RPBE single point, with a search for lower electronic states, in the DFT code, 9 runs (108 to 161 atoms): 24 to 42 s each on one H100.", "r²SCAN relaxations of forms, paths and saddles in the DFT code, 37 runs (108 to 161 atoms): 11 to 85 s each on one H100.", "force constants on the learned potential PET-MAD, from which DFT's optimiser starts, 14 runs (108 to 161 atoms): 39 to 93 s each on 8 vCPUs (AMD EPYC, AMD EPYC 9755, Intel Xeon).", "RPBE single point, with a search for lower electronic states, in the DFT code (160 atoms): 27 s on one H200.", "r²SCAN relaxations of forms, paths and saddles in the DFT code, 4 runs (108 to 109 atoms): 234 to 1,266 s each on 8 vCPUs (AMD EPYC, Intel Xeon).", "r²SCAN single point, with a search for lower electronic states, in the DFT code (108 atoms): 37 s on one H200."]}